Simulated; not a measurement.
{"property": "nucleation of a metal on a surface: a small cluster, flat against heaped", "metal": "Cu", "atoms": 6, "substrate": "bare IrO₂(110)", "series": ["Cu clusters on bare IrO₂(110), by the number of atoms", "Clusters of 6 atoms on bare IrO₂(110), by the metal", "Clusters of 6 Cu atoms, by the substrate"], "slab": "The slab was cut from the bulk crystal, with 3 trilayers. The lowest is held at the bulk's places. Its cell has 108 atoms. This thin slab shears by about 0.2 Å across its rows, which a thick one may not.", "method": "Plane-wave PAW DFT, with a dipole correction, a 3×3 k-mesh and 0.15 eV of Gaussian smearing, from which the energies are extrapolated to none. r²SCAN+rVV10 (cutoff 570 eV) chose the structures. RPBE (510 eV) and PBEsol (510 eV) relaxed those again wherever they give a value, with no wider search. All are on r²SCAN+rVV10's lattice. In the DFT code each final energy had a search for lower electronic states with collinear spins, which doesn't try every magnetic order. There is no spin–orbit, zero-point or thermal term, and no vibrations were calculated. The free atom is in each method's lowest state, which needn't be the real atom's.", "search": "The learned potentials PET-MAD-S v1.6.0 and PET-OMat-S v1.0.0 (with D3) and a third one relaxed 490 random, grown and altered starts, and any that split or came within 4.3 Å of its periodic image was dropped. r²SCAN+rVV10 at 450 eV on a 2×2 k-mesh shifted off Γ began to relax 23 of their low structures, and went on with 7, of which 2 had the full settings. A potential also chose some of the relaxations' steps, but every structure here ends on DFT's own forces (at most 0.06 eV/Å, or 0.08 in the other relaxed methods).", "definitions": "A cluster is heaped if an atom sits on top of others, or stands over 1.2 Å above one and clearly further from the slab, so an upright one counts. Any other is called flat, and can be tilted, puckered or even three-dimensional. Either may be a saddle. One under which a bond of the slab has parted counts apart, as reacted. Reactions, alloying and defects weren't searched for. But for their difference, the energies are of the lower of flat and heaped, and a positive binding is a gain.", "known_errors": "This method missed our own marks against measurements. In r²SCAN+rVV10, dimers' binding on metals had a median error of 47% (0.09 eV; always guessing the measured median gives 34%), too strong in 6 of 14, with the right sign in 10 of 11 changes over 0.1 eV. Lone atoms' binding, nearly all on metals, had a median error of 26% (0.53 eV; always guessing the measured median gives 15%), too strong in 21 of 26, with the right sign in 48 of 62 changes over 0.1 eV. Whether the flat cluster of six is the lower gave the observed wetting in 50 of 59 pairs, and wrongly said 'wets' in 9 and 'does not wet' in 0, while guessing that metals alone are wetted gets 50. No nitride, silica or passivated face was among these. A search of twice the effort from another seed, on 25 random pairs of this sort, ended over 0.1 eV lower for 8 of 129 structures and as much higher for 1 (by at most 1.2 eV, or 11% of that one's binding against free atoms). It found 6 forms that the first hadn't, and missed 3. With a denser mesh (and a metal one layer thicker) or a wider sheet, the binding per atom of 12 clusters of four against free atoms moved by at most 0.09 eV (2%). Heaped less flat moved by at most 0.11 eV (10% of its mean size), but for one case whose new search missed the lowest heap, by 2.0 eV.", "doubts": ["Some of these results are doubtful; see the notes after them."], "energies_eV": {"heaped less flat, for the whole cluster (positive if flat is lower)": {"r²SCAN+rVV10": 0.73, "RPBE": 0.27, "PBEsol": 0.47}, "binding per atom, against lone adatoms": {"r²SCAN+rVV10": 0.5, "RPBE": 0.35, "PBEsol": 0.5}, "binding of the last atom, against a lone adatom": {"r²SCAN+rVV10": 0.5, "RPBE": 0.15, "PBEsol": 0.39}, "energy per atom over the bulk metal": {"r²SCAN+rVV10": 0.29, "RPBE": 0.33, "PBEsol": 0.43}, "binding per atom, against free atoms": {"r²SCAN+rVV10": 3.85, "RPBE": 2.71, "PBEsol": 3.65}, "binding against two clusters, of 4 and 2 atoms": {"r²SCAN+rVV10": -0.04, "RPBE": -0.13, "PBEsol": 0.0}, "binding against two clusters, of 3 and 3 atoms": {"r²SCAN+rVV10": 0.72, "RPBE": 0.5, "PBEsol": 0.72}}, "agreement_on_the_sign": {"heaped less flat, for the whole cluster (positive if flat is lower)": "all 3 methods agree", "binding per atom, against lone adatoms": "all 3 methods agree"}, "structures_in_r²SCAN+rVV10": {"surface_cell_ang": [[11.4, 0.0], [-4.37, 10.52]], "flat": {"shape": "planar", "raised_atoms": 0, "distances_between_neighbours_ang": [2.4, 2.44, 2.44, 2.79, 2.79, 2.79, 2.79], "each_atom's_nearest_in_the_slab_ang": ["O 1.96", "O 1.97", "O 1.95", "O 1.97", "O 1.94", "O 1.96"], "heights_over_the_clean_slab's_highest_atom_but_H_ang": [0.9, 0.9, 0.9, 0.9, 0.89, 0.9], "largest_move_of_a_slab_atom_but_H_ang": 0.26, "bader_charge_e": 2.34, "atoms'_Hirshfeld_moments_muB": [0.0, 0.0, 0.0, 0.0, 0.0, 0.0], "moment_of_the_cell_muB": 0.0, "work_function_eV": 4.75, "binding_within_the_cluster_lifted_off_and_frozen_eV": 8.65, "binding_of_that_frozen_cluster_to_the_slab_eV": 14.42, "distance_to_its_periodic_image_ang": 5.5, "atoms_from_its_middle_ang": ["Cu -3.00 0.54 0.00", "Cu -1.64 2.56 0.01", "Cu 0.66 1.00 0.00", "Cu 3.00 -0.53 0.01", "Cu -0.67 -1.00 -0.01", "Cu 1.65 -2.56 0.00"], "nearest_slab_atoms_ang": ["O -1.64 -2.47 -0.82", "O 1.65 2.47 -0.81", "O -4.25 -0.74 -0.79", "O 0.95 -4.21 -0.79", "O 4.26 0.75 -0.78", "O -0.94 4.22 -0.78", "Ir -2.64 1.77 -2.11", "Ir 2.65 -1.76 -2.11", "Ir 0.00 0.00 -2.19", "O 1.99 0.13 -2.22", "O -0.65 1.88 -2.22", "O -1.99 -0.12 -2.25", "O 0.65 -1.88 -2.25", "O -3.30 3.66 -1.99", "O 4.64 -1.64 -1.99", "O -4.65 1.65 -2.03", "O 3.30 -3.66 -2.03", "Ir 3.06 1.74 -2.06", "Ir 0.43 3.49 -2.06", "Ir -0.43 -3.49 -2.07", "Ir -3.06 -1.74 -2.07"]}, "heaped": {"shape": "three-dimensional", "raised_atoms": 1, "distances_between_neighbours_ang": [2.33, 2.34, 2.34, 2.35, 2.43, 2.45, 2.51, 2.52, 3.17, 3.25], "each_atom's_nearest_in_the_slab_ang": ["O 1.91", "O 1.91", "O 1.91", "O 3.52", "Ir 2.46, O 2.74, O 2.78", "O 1.92"], "heights_over_the_clean_slab's_highest_atom_but_H_ang": [0.91, 0.91, 0.92, 2.06, 1.11, 0.91], "largest_move_of_a_slab_atom_but_H_ang": 0.24, "bader_charge_e": 1.89, "atoms'_Hirshfeld_moments_muB": [0.0, 0.0, 0.0, 0.0, 0.0, 0.0], "moment_of_the_cell_muB": 0.0, "work_function_eV": 4.8, "binding_within_the_cluster_lifted_off_and_frozen_eV": 10.57, "binding_of_that_frozen_cluster_to_the_slab_eV": 11.78, "distance_to_its_periodic_image_ang": 6.5, "atoms_from_its_middle_ang": ["Cu 1.14 -2.26 -0.22", "Cu -1.50 -0.51 -0.23", "Cu 2.56 -0.18 -0.22", "Cu 0.53 -0.31 0.92", "Cu -2.59 1.65 -0.03", "Cu -0.15 1.62 -0.22"], "nearest_slab_atoms_ang": ["O -2.38 -1.99 -1.06", "O 0.28 -3.75 -1.04", "O 3.59 1.21 -1.03", "O 0.93 2.98 -1.05", "Ir -3.36 2.25 -2.29", "Ir 1.93 -1.27 -2.37", "Ir -0.72 0.50 -2.41", "O -1.37 2.39 -2.41", "O 1.27 0.61 -2.39", "O -0.06 -1.39 -2.44", "O 3.93 -1.16 -2.30", "O -2.72 0.37 -2.45", "O 2.60 -3.17 -2.35", "Ir -0.28 4.00 -2.31", "Ir -1.13 -3.00 -2.30", "Ir 2.35 2.22 -2.29", "Ir -3.79 -1.25 -2.32", "Ir 5.01 0.47 -2.28", "Ir 1.50 -4.79 -2.29", "O -5.05 -0.37 -1.12"]}}, "lone_adatom": {"binding_against_the_free_atom_eV": {"r²SCAN+rVV10": 3.34, "RPBE": 2.37, "PBEsol": 3.15}, "in_r²SCAN+rVV10": {"each_atom's_nearest_in_the_slab_ang": ["O 1.86"], "heights_over_the_clean_slab's_highest_atom_but_H_ang": [0.89], "largest_move_of_a_slab_atom_but_H_ang": 0.54, "bader_charge_e": 0.6, "atoms'_Hirshfeld_moments_muB": [0.3], "moment_of_the_cell_muB": 0.0, "work_function_eV": 5.5}}, "free_atom's_unpaired_electrons": {"r²SCAN+rVV10": 1.0, "RPBE": 1.0, "PBEsol": 1.0}, "bulk_metal_cohesive_energy_eV": {"r²SCAN+rVV10": 4.14, "RPBE": 3.04, "PBEsol": 4.08}, "clean_slab_in_r²SCAN+rVV10": {"work_function_eV": 6.09}, "other_runs": "Those of the lone adatom, the clean slab and the other references are in this pair's record of two atoms, and each smaller cluster's in its own.", "notes_on_the_results": {"doubts": ["Under the lone adatom, a slab atom over 4.5 Å away moved by 0.5 Å, so its energy may include a change of the surface itself.", "Under the flat cluster of 5, a slab atom over 4.5 Å away moved by 0.5 Å, so its energy may include a change of the surface itself.", "Under the heaped cluster of 5, a slab atom over 4.5 Å away moved by 0.5 Å, so its energy may include a change of the surface itself.", "The program questioned the state or energy of the heaped cluster in r²SCAN+rVV10 (unconfirmed_nonmagnetic_state)."]}, "run_times": ["relaxations with a learned potential, and not DFT, 5 runs (114 atoms): 2 to 39 s each on one shared H100.", "search for a cluster's structures on the learned potential PET-MAD-S v1.6.0 (114 atoms): 1,291 s on 8 vCPUs (AMD EPYC).", "search for a cluster's structures on the learned potential PET-OMat-S v1.0.0 (114 atoms): 994 s on 8 vCPUs (AMD EPYC).", "r²SCAN+rVV10 points of a first look at a cluster, in the DFT code, 7 runs (114 atoms): 125 to 186 s each on 8 vCPUs (AMD EPYC, AMD EPYC 9755).", "r²SCAN+rVV10 points of a first look at a cluster (first steps chosen on PET-MAD-S v1.6.0, corrected to them), in the DFT code, 7 runs (114 atoms): 120 to 333 s each on 8 vCPUs (AMD EPYC, AMD EPYC 9755, Intel Xeon).", "r²SCAN+rVV10 points of a first look at a cluster (first steps chosen on PET-OMat-S v1.0.0, corrected to them), in the DFT code, 9 runs (114 atoms): 135 to 626 s each on 8 vCPUs (AMD EPYC, AMD EPYC 9755, Intel Xeon).", "r²SCAN+rVV10 points that relax a cluster, in the DFT code (114 atoms): 162 s on 8 vCPUs (AMD EPYC).", "r²SCAN+rVV10 points that relax a cluster (first steps chosen on PET-OMat-S v1.0.0, corrected to them), in the DFT code, 3 runs (114 atoms): 226 to 663 s each on 8 vCPUs (AMD EPYC, Intel Xeon).", "r²SCAN+rVV10 points that relax a cluster (first steps chosen on PET-MAD-S v1.6.0, corrected to them), in the DFT code (114 atoms): 80 s on 8 vCPUs (AMD EPYC).", "r²SCAN+rVV10 points that relax a cluster, with the search for lower states (first steps chosen on PET-MAD-S v1.6.0, corrected to them), in the DFT code, 2 runs (114 atoms): 2,083 to 4,102 s each on 32 vCPUs (AMD EPYC 9755, Intel Xeon).", "RPBE points that relax a cluster, with the search for lower states (first steps chosen on PET-MAD-S v1.6.0, corrected to them), in the DFT code, 2 runs (114 atoms): 396 to 568 s each on 32 vCPUs (AMD EPYC).", "PBEsol points that relax a cluster, with the search for lower states (first steps chosen on PET-MAD-S v1.6.0, corrected to them), in the DFT code, 2 runs (114 atoms): 285 to 347 s each on 32 vCPUs (AMD EPYC).", "r²SCAN+rVV10 single points of a cluster lifted off its slab, with the search for lower states, in the DFT code, 2 runs (6 atoms): 178 to 623 s each on 8 vCPUs (AMD EPYC, Intel Xeon)."]}